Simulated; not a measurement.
{"formula": "LuAc2SbO7", "space_group": "Imma", "property": "orbital make-up of the electronic states", "method": {"name": "r²SCAN, with Löwdin's projections of the states", "program": "our DFT code", "known_error": "In our tests on 61 crystals, our DFT code and VASP agreed within 0.05 eV on a centre and 1 point on a share nine times in ten, but another choice of orbitals often changes a share by 10 to 60% of itself, and typically moves a centre by 0.1 eV, or by 0.3 for an early metal's d and 0.7 for a metal's p."}, "notes": ["Our DFT code projects the states on free atoms' orbitals, made orthogonal by Löwdin's method, and our own script averages over energy, so counts and shares are approximate.", "A shell's centre is the mean energy of the middle 80% of its filled states, over all its element's atoms, and its marks are the means around their 10% and 90% points. Its count includes its share of the bonds, so a formally empty shell has one too.", "What a shell has below the lowest energy that is counted, as in the 2s bands of N, O and F, is left out, so its count can be short.", "Energies are from the valence-band top, and states are counted down to −12 eV, or −17 for Sb 5s. A shell may have gaps between its marks, so its centre is a mean and needn't be a level. Weight in a distant band can pull a mark far out, and the centre too.", "The shares of the highest filled and the lowest empty state are means over any states that are degenerate with them. Those within 0.3 eV can differ, since a flatter band nearby can outweigh that state.", "The rest of the states lies in shells that aren't named, such as most elements' outer s, or in no orbital, as between the atoms. Most metals' empty p shells aren't projected on, so their neighbours' counts and shares take in part of that weight.", "The d shells of Lu and Ac are wide enough to take in part of the neighbours' states, so their weight in the filled states can be too high.", "The f shell of Ac is empty in the free atom, so its count is mixed in from other states, and its weight in the filled states depends much on the projection.", "r²SCAN puts Lu's filled 4f levels too high, so their centre is too shallow, and their share of the highest filled states can be too high.", "These states are calculated without spin–orbit coupling, which would split Lu 4f and Sb 5p.", "The remaining notes are on the crystal's structure and ground state.", "The gap in r²SCAN is typically 20 to 30% too narrow, by our tests.", "With spin–orbit coupling a gap in r²SCAN is usually too narrow, so it needn't be nearer the real one than the gap without."], "structure": {"cell": {"a": 7.771, "b": 7.819, "c": 11.013}, "sites": [["Lu", "4c", 0.25, 0.25, 0.25], ["Ac", "4a", 0, 0, 0], ["Ac", "4d", 0.25, 0.25, 0.75], ["Sb", "4b", 0, 0, 0.5], ["O", "4e", 0, 0.25, 0.1542], ["O", "4e", 0, 0.25, 0.5605], ["O", "4e", 0, 0.25, 0.8723], ["O", "16j", 0.1868, 0.0338, 0.378]], "relaxed_in": "r²SCAN", "starting_structure": "a guess, made by putting other elements into another crystal's structure, and relaxing or resizing it with learned potentials"}, "values": {"filled_shells": {"Lu 5d": {"electrons_per_atom": 1.1, "centre_eV": -2.42, "lower_mark_eV": -4.4, "upper_mark_eV": -1.1}, "Lu 4f": {"electrons_per_atom": 14.0, "centre_eV": -1.72, "lower_mark_eV": -2.1, "upper_mark_eV": -1.1}, "Ac 6d": {"electrons_per_atom": 1.0, "centre_eV": -2.6, "lower_mark_eV": -4.1, "upper_mark_eV": -1.3}, "Ac 5f": {"electrons_per_atom": 0.4, "centre_eV": -2.04, "lower_mark_eV": -4.6, "upper_mark_eV": -0.9}, "Sb 5s": {"electrons_per_atom": 0.7, "centre_eV": -7.98, "lower_mark_eV": -8.8, "upper_mark_eV": -6.0}, "Sb 5p": {"electrons_per_atom": 1.1, "centre_eV": -4.59, "lower_mark_eV": -5.9, "upper_mark_eV": -3.4}, "O 2p": {"electrons_per_atom": 4.9, "centre_eV": -2.2, "lower_mark_eV": -4.5, "upper_mark_eV": -0.8}}, "shares_within_0.3_eV_of_the_valence_band_top_percent": {"O 2p": 75, "Lu 4f": 19, "Ac 5f": 2, "Ac 6d": 1, "Lu 5d": 1, "the rest": 3}, "shares_within_0.3_eV_of_the_conduction_band_bottom_percent": {"Sb 5s": 30, "O 2p": 26, "Ac 6d": 6, "Lu 5d": 6, "the rest": 32}, "shares_of_the_highest_filled_state_percent": {"O 2p": 79, "Lu 4f": 17, "Ac 6d": 1, "Ac 5f": 1, "the rest": 2}, "shares_of_the_lowest_empty_state_percent": {"Sb 5s": 29, "O 2p": 23, "Ac 6d": 6, "Lu 5d": 6, "the rest": 37}}, "ground_state": {"method": "r²SCAN", "program": "our DFT code", "energy_above_hull_meV_per_atom": 0, "magnetic_order": "none"}, "run_times": {"this_property": ["Our DFT code, r²SCAN single point with density of states (22 atoms, 4×4×4 k-mesh, 9×9×9 k-mesh for the density of states): 1.9 min on 16 vCPUs (Intel Xeon)."]}}